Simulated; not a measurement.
{"material": "I4/mmm BaO₂(001) on Pnnm RuP₂(101)", "family": "junctions of semiconductors and insulators", "design": {"substrate": "RuP2", "film": "BaO2", "fit": 1}, "method": "One abrupt interface between two stoichiometric slabs in vacuum, at 0 K, with the film strained to the substrate. Each crystal was relaxed beforehand in r²SCAN+rVV10 in VASP. The learned potential PET-MAD ranked its faces and endings, and with D3 chose the arrangement, and but for a ferromagnet set the film's thinning and inner displacements and each slab's far face, which DFT holds as they are. r²SCAN+rVV10 in our DFT code (PAW, 480 eV, dipole correction) relaxed up to 6 Å on each side of the interface, and the same atoms of each slab alone, for up to three pairs of endings. The values are those of the pair with the highest work of separation less what its two cuts cost in the potential. Band edges are those of the unstrained bulk crystals in HSE06, plus any spin–orbit shift from r²SCAN in VASP, lined up by the atoms' potentials in each slab's middle, and followed to the interface along any field there.", "check_against_measurements": {"summary": "The valence offsets were compared with published measurements on 103 pairs, whatever face was measured, and the conduction offsets on 40, many of them derived from measured gaps. They were 0.91 and 0.93 eV off (root mean square). Half of the valence offsets were within 0.38 eV, but 19 missed by over 1 eV, and the worst by 3.9 eV. Sorted afterwards, those with a face that is said to be made neutral by a partly filled plane, or with a warning of a field, did no better than predicting no change, and those with a gap of over 6 eV were about 1.2 eV off. The work and the dipole are unchecked. About a fifth of the library was added after this comparison: most of its magnets, ordered alloys and semimetals, every crystal of over 24 atoms, and those with Pr, Nd or a noble gas.", "properties": {"valence offset": {"bar": "missed, with a mean error in a change of 0.92 eV, against a bar of 0.35 and 1.76 for predicting no change", "least_change_taken_as_resolved": "0.95 eV"}, "conduction offset": {"bar": "missed, with a mean error in a change of 0.70 eV, against a bar of 0.35 and 1.42 for predicting no change", "least_change_taken_as_resolved": "0.95 eV"}}}, "warnings": ["Nothing tests whether the two crystals would react, or whether this interface could be grown. Other faces, endings or oxygen contents can give very different values."], "caution": "Some of these results are doubtful; see the notes after them.", "substrate": {"formula": "RuP2", "space_group": "Pnnm", "lattice_lengths_A": [5.105, 5.891, 2.889], "face": "(101)", "cells_in_the_ending": 1, "outer_planes_before_relaxing": "P₂, Ru₂ at 0.4 Å, P₂ at 0.8 Å, P₂ at 2.5 Å", "hse06_gap_eV": 1.05, "spin_orbit_coupling_included": true, "bare_ionisation_energy_eV": 5.53, "bare_electron_affinity_eV": 4.49}, "film": {"formula": "BaO2", "space_group": "I4/mmm", "lattice_lengths_A": [3.79, 3.79, 6.813], "face": "(001)", "cells_in_the_ending": 1, "outer_planes_before_relaxing": "O, Ba at 0.7 Å, O at 1.5 Å", "hse06_gap_eV": 3.86, "spin_orbit_coupling_included": true, "bare_ionisation_energy_eV": 5.49, "bare_electron_affinity_eV": 1.63}, "fit": "5 cells of BaO₂(001) on 2 of RuP₂(101), with [2-10] along [11-1], in 69.1 Å² and 198 atoms; the film is strained by −1.7% and −2.1% in the plane and +1.2% along its normal", "values": {"valence_offset_eV": -0.6, "conduction_offset_eV": 2.21, "work_of_separation_J_per_m2": 1.02, "shortest_distance_across_A": 1.59, "interface_dipole_eV": -0.65, "alignment": "straddling (type I), with the lower conduction edge in RuP₂ and the higher valence edge in RuP₂"}, "standard_errors": {}, "definitions": {"valence_offset_eV": "The film's valence edge less the substrate's.", "conduction_offset_eV": "The film's conduction edge less the substrate's.", "work_of_separation_J_per_m2": "The energy to part the interface into two relaxed slabs, with the film still strained.", "shortest_distance_across_A": "The shortest distance between an atom of the substrate and one of the film.", "interface_dipole_eV": "How far joining raises the film's levels against the substrate's, from where a common vacuum level puts them."}, "search": ["the learned potential PET-MAD, with D3's dispersion, relaxed 32 placings, and has a work of separation of 1.06 J/m² for this one", "RuP₂ ends, before relaxing and in one cell of its face, in P₂, Ru₂ at 0.4 Å, P₂ at 0.8 Å, P₂ at 2.5 Å", "BaO₂ ends, before relaxing and in one cell of its face, in O, Ba at 0.7 Å, O at 1.5 Å"], "other_endings": [], "bonding": "shortest distance across 1.59 Å (O–P, the film's atom first); contacts within 1.17 times their covalent radii and 0.7 Å of both atoms' shortest: O–P 1.4 per nm² at 1.59 Å, O–Ru 1.4 per nm² at 2.18 Å, Ba–P 1.4 per nm² at 3.51 Å, Ba–Ru 2.9 per nm² at 3.70–3.85 Å", "structure": {"cell_A": [[5.865, 5.891, 0.0], [-5.865, 5.891, 0.0], [0.0, 0.0, 56.0]], "symbols": "P P Ru Ru P P P P Ru Ru P P P P Ru Ru P P P P Ru Ru P P P P Ru Ru P P P P Ru Ru P P P P Ru Ru P P P P Ru Ru P P P P Ru Ru P P P P Ru Ru P P P P Ru Ru P P P P Ru Ru P P P P Ru Ru P P P P Ru Ru P P P P Ru Ru P P P P Ru Ru P P P P Ru Ru P P P P Ru Ru P P O Ba O O Ba O O Ba O O Ba O O Ba O O Ba O O Ba O O Ba O O Ba O O Ba O O Ba O O Ba O O Ba O O Ba O O Ba O O Ba O O Ba O O Ba O O Ba O O Ba O O Ba O O Ba O O Ba O O Ba O O Ba O O Ba O O Ba O O Ba O O Ba O O Ba O", "substrate_atoms": 108, "positions_from_the_learned_potential_A": [[-1.04, 9.61, 7.07], [1.89, 5.12, 7.07], [-0.27, 5.83, 7.48], [2.66, 3.01, 7.48], [0.47, 2.19, 7.59], [-2.46, 6.65, 7.58], [3.39, 3.68, 9.48], [0.46, 5.16, 9.48], [-1.76, 5.9, 9.9], [1.17, 2.94, 9.9], [-1.02, 8.09, 10.28], [-3.95, 6.64, 10.28], [1.95, 3.69, 11.97], [4.88, 5.15, 11.97], [-3.19, 5.89, 12.38], [-0.26, 8.84, 12.38], [-2.47, 8.09, 12.79], [0.46, 0.74, 12.79], [0.53, 3.69, 14.49], [3.46, 5.15, 14.49], [-4.62, 5.89, 14.9], [-1.68, 8.84, 14.9], [1.97, 2.2, 15.3], [-0.96, 6.64, 15.3], [-0.89, 9.58, 17.0], [2.04, 5.15, 17.0], [-0.17, 5.89, 17.41], [2.76, 2.95, 17.41], [0.55, 2.2, 17.82], [-2.39, 6.64, 17.82], [3.55, 3.69, 19.52], [0.62, 5.15, 19.52], [-1.6, 5.89, 19.92], [1.34, 2.95, 19.92], [-0.88, 8.09, 20.33], [-3.81, 6.64, 20.33], [2.13, 3.69, 22.03], [5.06, 5.15, 22.03], [-3.02, 5.89, 22.44], [-0.09, 8.84, 22.44], [-2.3, 8.09, 22.85], [0.63, 0.74, 22.85], [0.68, 3.69, 24.53], [3.62, 5.14, 24.54], [-4.43, 5.88, 24.93], [-1.51, 8.84, 24.92], [2.14, 2.21, 25.32], [-0.77, 6.63, 25.35], [-0.85, 9.59, 27.24], [2.07, 5.15, 27.22], [5.75, 5.95, 27.34], [2.81, 2.9, 27.33], [0.66, 2.18, 27.72], [-2.35, 6.68, 27.75], [-1.04, 3.72, 7.07], [-3.98, 5.12, 7.07], [5.6, 5.83, 7.48], [2.66, 8.9, 7.48], [0.47, 8.08, 7.59], [3.4, 6.65, 7.58], [-2.48, 3.68, 9.48], [0.46, 11.05, 9.48], [4.11, 5.9, 9.9], [1.17, 8.83, 9.9], [-1.02, 2.2, 10.28], [1.91, 6.64, 10.28], [1.95, 9.58, 11.97], [-0.98, 5.15, 11.97], [2.67, 5.89, 12.38], [-0.26, 2.95, 12.38], [3.39, 8.09, 12.79], [0.46, 6.64, 12.79], [0.53, 9.58, 14.49], [-2.4, 5.15, 14.49], [1.25, 5.89, 14.9], [-1.68, 2.95, 14.9], [1.97, 8.09, 15.3], [4.9, 6.64, 15.3], [-0.89, 3.69, 17.0], [-3.83, 5.15, 17.0], [5.69, 5.89, 17.41], [2.76, 8.84, 17.41], [0.55, 8.09, 17.82], [3.48, 6.64, 17.82], [-2.32, 3.69, 19.52], [0.62, 11.04, 19.52], [4.27, 5.89, 19.92], [1.34, 8.84, 19.92], [-0.88, 2.2, 20.33], [2.06, 6.64, 20.33], [2.13, 9.58, 22.03], [-0.81, 5.15, 22.03], [2.85, 5.89, 22.44], [-0.09, 2.95, 22.44], [3.57, 8.09, 22.85], [0.63, 6.64, 22.85], [0.69, 9.58, 24.53], [-2.24, 5.15, 24.54], [1.42, 5.89, 24.93], [-1.51, 2.95, 24.93], [2.13, 8.1, 25.36], [5.06, 6.62, 25.33], [-0.83, 3.7, 27.2], [-3.79, 5.11, 27.16], [-0.12, 5.96, 27.4], [2.83, 8.77, 27.37], [0.68, 8.1, 27.72], [3.6, 6.64, 27.75], [-0.67, 0.68, 48.93], [-1.85, 3.03, 48.17], [-3.02, 5.39, 47.44], [-1.84, 3.04, 45.5], [-3.02, 5.4, 44.76], [-1.84, 3.04, 44.02], [-0.67, 0.69, 42.07], [-1.84, 3.04, 41.32], [-3.02, 5.4, 40.58], [-1.84, 3.04, 38.62], [-3.02, 5.4, 37.88], [-1.84, 3.04, 37.13], [-0.67, 0.69, 35.18], [-1.83, 3.05, 34.44], [-3.06, 5.38, 33.71], [-1.87, 3.01, 31.76], [-3.01, 5.37, 31.12], [-1.83, 3.04, 30.28], [-3.02, 5.39, 48.93], [1.67, 1.85, 48.17], [0.5, 4.21, 47.44], [1.68, 1.87, 45.5], [0.5, 4.22, 44.76], [1.68, 1.86, 44.02], [-3.02, 5.4, 42.07], [1.68, 1.86, 41.32], [0.5, 4.22, 40.58], [1.68, 1.86, 38.62], [0.5, 4.22, 37.88], [1.68, 1.86, 37.13], [-3.02, 5.4, 35.18], [1.68, 1.86, 34.44], [0.52, 4.19, 33.7], [1.61, 1.92, 31.77], [0.44, 4.31, 30.93], [1.67, 1.83, 30.3], [-1.84, 8.93, 48.93], [2.85, 5.39, 48.17], [1.67, 7.75, 47.44], [2.85, 5.4, 45.5], [1.67, 7.75, 44.76], [2.85, 5.4, 44.02], [-1.84, 8.93, 42.07], [2.85, 5.4, 41.32], [1.68, 7.76, 40.58], [2.85, 5.4, 38.62], [1.68, 7.76, 37.88], [2.85, 5.4, 37.13], [-1.84, 8.93, 35.18], [2.84, 5.39, 34.42], [1.73, 7.78, 33.7], [2.87, 5.36, 31.7], [1.64, 7.73, 31.07], [2.82, 5.37, 30.22], [1.67, 7.75, 48.93], [0.5, 10.1, 48.17], [-0.67, 0.68, 47.44], [0.5, 10.11, 45.5], [-0.67, 0.68, 44.76], [0.5, 10.11, 44.02], [1.68, 7.76, 42.07], [0.5, 10.11, 41.32], [-0.67, 0.69, 40.58], [0.5, 10.11, 38.62], [-0.67, 0.69, 37.88], [0.5, 10.11, 37.13], [1.68, 7.76, 35.18], [0.49, 10.1, 34.45], [-0.67, 0.68, 33.7], [0.46, 10.11, 31.77], [5.19, 6.56, 30.99], [0.5, 10.08, 30.29], [0.5, 4.21, 48.93], [-0.67, 6.57, 48.17], [-1.85, 8.93, 47.44], [-0.67, 6.58, 45.5], [-1.85, 8.93, 44.76], [-0.67, 6.58, 44.02], [0.5, 4.22, 42.07], [-0.67, 6.58, 41.32], [-1.84, 8.93, 40.58], [-0.67, 6.58, 38.62], [-1.84, 8.93, 37.88], [-0.67, 6.58, 37.13], [0.5, 4.22, 35.18], [-0.66, 6.57, 34.29], [-1.86, 8.96, 33.7], [-0.61, 6.58, 31.71], [-1.83, 8.82, 30.97], [-1.55, 6.24, 29.05]], "relaxed_positions_A": [[-1.04, 9.61, 7.07], [1.89, 5.12, 7.07], [-0.27, 5.83, 7.48], [2.66, 3.01, 7.48], [0.47, 2.19, 7.59], [-2.46, 6.65, 7.58], [3.39, 3.68, 9.48], [0.46, 5.16, 9.48], [-1.76, 5.9, 9.9], [1.17, 2.94, 9.9], [-1.02, 8.09, 10.28], [-3.95, 6.64, 10.28], [1.95, 3.69, 11.97], [4.88, 5.15, 11.97], [-3.19, 5.89, 12.38], [-0.26, 8.84, 12.38], [-2.47, 8.09, 12.79], [0.46, 0.74, 12.79], [0.53, 3.69, 14.49], [3.46, 5.15, 14.49], [-4.62, 5.89, 14.9], [-1.68, 8.84, 14.9], [1.97, 2.2, 15.3], [-0.96, 6.64, 15.3], [-0.89, 9.58, 17.0], [2.04, 5.15, 17.0], [-0.17, 5.89, 17.41], [2.76, 2.95, 17.41], [0.55, 2.2, 17.82], [-2.39, 6.64, 17.82], [3.55, 3.69, 19.52], [0.62, 5.15, 19.52], [-1.6, 5.89, 19.92], [1.34, 2.95, 19.92], [-0.88, 8.09, 20.33], [-3.81, 6.64, 20.33], [2.13, 3.69, 22.03], [5.06, 5.15, 22.03], [-3.02, 5.89, 22.44], [-0.09, 8.84, 22.44], [-2.3, 8.09, 22.85], [0.63, 0.74, 22.85], [0.7, 3.7, 24.53], [3.62, 5.14, 24.55], [-4.43, 5.88, 24.95], [-1.51, 8.85, 24.93], [2.14, 2.21, 25.33], [-0.79, 6.64, 25.35], [-0.85, 9.59, 27.14], [2.02, 5.14, 27.25], [5.74, 5.93, 27.41], [2.78, 2.92, 27.38], [0.65, 2.17, 27.78], [-2.38, 6.67, 27.76], [-1.04, 3.72, 7.07], [-3.98, 5.12, 7.07], [5.6, 5.83, 7.48], [2.66, 8.9, 7.48], [0.47, 8.08, 7.59], [3.4, 6.65, 7.58], [-2.48, 3.68, 9.48], [0.46, 11.05, 9.48], [4.11, 5.9, 9.9], [1.17, 8.83, 9.9], [-1.02, 2.2, 10.28], [1.91, 6.64, 10.28], [1.95, 9.58, 11.97], [-0.98, 5.15, 11.97], [2.67, 5.89, 12.38], [-0.26, 2.95, 12.38], [3.39, 8.09, 12.79], [0.46, 6.64, 12.79], [0.53, 9.58, 14.49], [-2.4, 5.15, 14.49], [1.25, 5.89, 14.9], [-1.68, 2.95, 14.9], [1.97, 8.09, 15.3], [4.9, 6.64, 15.3], [-0.89, 3.69, 17.0], [-3.83, 5.15, 17.0], [5.69, 5.89, 17.41], [2.76, 8.84, 17.41], [0.55, 8.09, 17.82], [3.48, 6.64, 17.82], [-2.32, 3.69, 19.52], [0.62, 11.04, 19.52], [4.27, 5.89, 19.92], [1.34, 8.84, 19.92], [-0.88, 2.2, 20.33], [2.06, 6.64, 20.33], [2.13, 9.58, 22.03], [-0.81, 5.15, 22.03], [2.85, 5.89, 22.44], [-0.09, 2.95, 22.44], [3.57, 8.09, 22.85], [0.63, 6.64, 22.85], [0.69, 9.59, 24.54], [-2.24, 5.14, 24.54], [1.42, 5.89, 24.95], [-1.5, 2.95, 24.96], [2.13, 8.09, 25.36], [5.07, 6.63, 25.35], [-0.83, 3.69, 27.15], [-3.78, 5.11, 27.12], [-0.14, 5.96, 27.42], [2.82, 8.78, 27.42], [0.64, 8.1, 27.72], [3.58, 6.64, 27.78], [-0.65, 0.63, 48.9], [-1.83, 2.99, 48.14], [-3.0, 5.35, 47.41], [-1.83, 3.0, 45.47], [-3.0, 5.35, 44.73], [-1.82, 3.0, 43.99], [-0.65, 0.64, 42.04], [-1.82, 3.0, 41.29], [-3.0, 5.35, 40.55], [-1.82, 3.0, 38.59], [-3.0, 5.35, 37.85], [-1.82, 3.0, 37.1], [-0.65, 0.64, 35.15], [-1.81, 3.0, 34.43], [-3.04, 5.34, 33.67], [-1.86, 2.97, 31.7], [-2.99, 5.32, 31.1], [-1.79, 2.98, 30.21], [-3.0, 5.35, 48.9], [1.69, 1.81, 48.14], [0.52, 4.17, 47.41], [1.69, 1.82, 45.47], [0.52, 4.17, 44.73], [1.69, 1.82, 43.99], [-3.0, 5.35, 42.04], [1.69, 1.82, 41.29], [0.52, 4.17, 40.55], [1.69, 1.82, 38.59], [0.52, 4.18, 37.85], [1.69, 1.82, 37.1], [-3.0, 5.35, 35.15], [1.7, 1.82, 34.43], [0.54, 4.14, 33.66], [1.65, 1.87, 31.7], [0.47, 4.26, 30.97], [1.7, 1.79, 30.22], [-1.83, 8.88, 48.9], [2.86, 5.34, 48.14], [1.69, 7.7, 47.41], [2.87, 5.36, 45.47], [1.69, 7.71, 44.73], [2.87, 5.35, 43.99], [-1.82, 8.89, 42.04], [2.87, 5.35, 41.29], [1.69, 7.71, 40.55], [2.87, 5.35, 38.59], [1.69, 7.71, 37.85], [2.87, 5.35, 37.1], [-1.82, 8.89, 35.15], [2.86, 5.35, 34.42], [1.74, 7.73, 33.67], [2.91, 5.31, 31.65], [1.67, 7.66, 31.05], [2.85, 5.3, 30.18], [1.69, 7.7, 48.9], [0.52, 10.06, 48.14], [-0.66, 0.63, 47.41], [0.52, 10.07, 45.47], [-0.65, 0.64, 44.73], [0.52, 10.07, 43.99], [1.69, 7.71, 42.04], [0.52, 10.07, 41.29], [-0.65, 0.64, 40.55], [0.52, 10.07, 38.59], [-0.65, 0.64, 37.85], [0.52, 10.07, 37.1], [1.69, 7.71, 35.15], [0.51, 10.05, 34.43], [-0.65, 0.64, 33.67], [0.48, 10.06, 31.65], [5.2, 6.54, 31.02], [0.52, 10.03, 30.17], [0.52, 4.17, 48.9], [-0.66, 6.52, 48.14], [-1.83, 8.88, 47.41], [-0.65, 6.53, 45.47], [-1.83, 8.89, 44.73], [-0.65, 6.53, 43.99], [0.52, 4.18, 42.04], [-0.65, 6.53, 41.29], [-1.82, 8.89, 40.55], [-0.65, 6.53, 38.59], [-1.82, 8.89, 37.85], [-0.65, 6.53, 37.1], [0.52, 4.18, 35.15], [-0.64, 6.53, 34.29], [-1.84, 8.92, 33.66], [-0.58, 6.54, 31.69], [-1.78, 8.76, 31.0], [-1.58, 6.2, 29.05]], "largest_force_eV_per_A": 0.019}, "notes_on_the_results": {"known_limit": "The crystals have begun to react or mix, which the values include, where atoms have lost at least half of their shortest bonds to their own crystal and are bonded to the other: 1 O of BaO₂ (from O to P). Our DFT code often warns that a k-mesh, which is shifted off Γ, lacks the crystal's symmetry. For 107 bulk crystals with that warning, the HSE06 gaps were within 0.1 eV of VASP's. Its effect on the slabs is untested.", "warnings": ["The slab of RuP₂ carries a field, by which its levels are put 0.14 eV lower at the interface than in its middle. The values are less sure for that.", "Alone, the slab of RuP₂ has states deep in its gap, as a face that isn't fully reconstructed does. Its bare levels, the dipole and the work may therefore be far from a real surface's.", "In the slab of BaO₂, the elements' potentials have shifted from the bulk's by amounts that differ by 0.25 eV, and their mean places its edges.", "The joined cell has next to no gap in r²SCAN, so the offsets depend on how the states there are filled.", "The interface has rearranged, moving an atom of O in BaO₂ by 1.5 Å. The work includes that, and another search could end elsewhere."]}, "run_times": ["structure search with the learned potential PET-MAD and D3 (198 atoms): 330 s on 16 vCPUs (AMD EPYC).", "r²SCAN+rVV10 potentials and edges of a bulk crystal in our DFT code, 2 runs (3 to 6 atoms): 4 to 6 s each on 16 vCPUs (AMD EPYC, Intel Xeon).", "HSE06 band edges of a bulk crystal in our DFT code, 2 runs (3 to 6 atoms): 5 to 8 s each on 16 vCPUs (AMD EPYC).", "r²SCAN+rVV10 relaxation of a slab in our DFT code, 3 runs (90 to 198 atoms): 164 to 754 s each on 16 vCPUs (Intel Xeon).", "r²SCAN+rVV10 single point of a slab in our DFT code (198 atoms): 200 s on 60 vCPUs (AMD EPYC).", "r²SCAN+rVV10 single point of a slab in our DFT code, 2 runs (90 to 108 atoms): 73 to 112 s each on 16 vCPUs (AMD EPYC)."]}